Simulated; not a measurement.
{"formula": "KSr3PtO6", "space_group": "R-3c", "property": "orbital make-up of the electronic states", "method": {"name": "r²SCAN, with Löwdin's projections of the states", "program": "our DFT code", "known_error": "In our tests on 61 crystals, our DFT code and VASP agreed within 0.05 eV on a centre and 1 point on a share nine times in ten, but another choice of orbitals often changes a share by 10 to 60% of itself, and typically moves a centre by 0.1 eV, or by 0.3 for an early metal's d and 0.7 for a metal's p."}, "notes": ["Our DFT code projects the states on free atoms' orbitals, made orthogonal by Löwdin's method, and our own script averages over energy, so counts and shares are approximate.", "A shell's centre is the mean energy of the middle 80% of its filled states, over all its element's atoms, and its marks are the means around their 10% and 90% points. Its count includes its share of the bonds, so a formally empty shell has one too.", "What a shell has below the lowest energy that is counted, as in the 2s bands of N, O and F, is left out, so its count can be short.", "Energies are from the Fermi level, and states are counted down to −12 eV, or −17 for K 3p. A shell may have gaps between its marks, so its centre is a mean and needn't be a level. Weight in a distant band can pull a mark far out, and the centre too.", "Densities of states are of both spins, and are converged to about 5%, except beside narrow peaks and in dips. Those at the Fermi level are averaged over about 0.1 eV, so beside a steep edge they take in its tail.", "The empty d shell of K isn't projected on, though those of Ca, Sr and Ba are. So the other atoms' figures take in part of that weight, and can read up to about a fifth higher than they would beside one of those three.", "The rest of the states lies in shells that aren't named, such as most elements' outer s, or in no orbital, as between the atoms. Most metals' empty p shells aren't projected on, so their neighbours' counts and shares take in part of that weight.", "The empty d shell of Sr is projected on for the shares, and not for the counts.", "The d shell of Sr is wide enough to take in part of the neighbours' states, so its weight at the Fermi level can be too high.", "These states are calculated without spin–orbit coupling, which would split Pt 5d.", "The remaining notes are on the crystal's structure and ground state.", "Without a U, r²SCAN can turn an insulating oxide or halide with moments into a metal.", "The magnetic orders were compared without spin–orbit coupling, which is strong on Pt, and can change which is lowest.", "r²SCAN can give a metal moments that are too large, or that the real one lacks, and can choose the wrong order."], "caution": "The crystal's structure or ground state is in some doubt; see the notes after the results.", "structure": {"cell": {"a": 9.587, "c": 12.313}, "sites": [["K", "6a", 0, 0, 0.25], ["Sr", "18e", 0.3627, 0, 0.25], ["Pt", "6b", 0, 0, 0], ["O", "36f", 0.0272, 0.1869, 0.4083]], "relaxed_in": "r²SCAN", "starting_structure": "a guess, made by putting other elements into another crystal's structure, and relaxing or resizing it with learned potentials"}, "values": {"filled_shells": {"K 3p": {"electrons_per_atom": 5.9, "centre_eV": -12.32, "lower_mark_eV": -12.4, "upper_mark_eV": -12.1}, "Pt 5d": {"electrons_per_atom": 7.4, "centre_eV": -4.3, "lower_mark_eV": -5.6, "upper_mark_eV": -0.3}, "O 2p": {"electrons_per_atom": 5.1, "centre_eV": -2.24, "lower_mark_eV": -5.1, "upper_mark_eV": -0.7}}, "states_at_the_fermi_level_per_eV_per_atom": 0.37, "mean_states_per_eV_per_atom_in_ranges_from_the_fermi_level": {"−1.5 to 0 eV": 0.76, "−0.3 to 0 eV": 0.67, "0 to 0.3 eV": 0.3, "0 to 1.5 eV": 0.06}, "shares_at_the_fermi_level_percent": {"O 2p": 60, "Pt 5d": 33, "Sr 4d": 4, "the rest": 3}, "states_at_the_fermi_level_per_eV_per_atom_of_its_element": {"Sr 4d": 0.052, "Pt 5d": 1.35, "O 2p": 0.41}}, "ground_state": {"method": "r²SCAN", "program": "our DFT code", "energy_above_hull_meV_per_atom": 7, "magnetic_order": "ferromagnetic"}, "notes_on_the_results": {"notes": ["Within 1.5 eV of the Fermi level the density of states, per eV and atom and averaged over about 0.1 eV, is highest (1.39) at −1.35 eV. It stays above half of that from −2.23 to −0.98 eV, which reaches beyond those 1.5 eV. Within 1.5 eV of the Fermi level it is lowest (0.000) at the upper end of that range.", "The remaining notes are on the crystal's structure and ground state.", "The Pt ions lie on a symmetry axis and, by a rough count from the net moment, may have their d level partly filled. Uniform strains that split it led to no clearly lower state, but no run started from a Jahn–Teller distortion that alternates from ion to ion. So r²SCAN could have missed a gap that needs such a distortion, or an order of the orbitals or charges.", "The ground state's Fermi level lies about 0.2 eV below a gap of about 2.5 eV, with 2 holes between them for every 22 atoms."]}, "run_times": {"this_property": ["Our DFT code, r²SCAN single point with density of states, 2 runs (22 atoms, 5×5×5 k-mesh, 10×10×10 k-mesh for the density of states, spin-polarised): 91 to 92 s each on 16 vCPUs (Intel Xeon).", "Of these, the runs added for the analysis of the shells (methods run: r²SCAN) used 25 vCPU-minutes.", "Of these, the runs added for the analysis of the Fermi level (methods run: r²SCAN) used 24 vCPU-minutes.", "A calculation may also rest on runs that weren't added for it."]}}